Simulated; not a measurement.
{"material": "amorphous Ga₁₂Ge₇Te₈₁", "family": "chalcogenide glasses", "design": {"Ge": 7, "As": 0, "Sb": 0, "Si": 0, "Ga": 12, "chalcogens": {"Te": 100}}, "nominal_atomic_percent": {"Ga": 12, "Ge": 7, "Te": 81.0}, "method": "One small cell of this glass, which a learned potential quenched from the melt. r²SCAN-D3 in the DFT code relaxed the atoms without spin, in a cell whose volume the potential had set, and HSE06 was run on the result. A gap lies between a cell's highest filled and lowest empty levels at Γ. The gap without tail states leaves about four orbitals per hundred atoms out of each band. The formation energy is from the elements' crystals, with no correction. The quench is many orders of magnitude faster than any real melt's, and the glass has no hydrogen or pores, so a deposited film may be denser or lighter. This composition may crystallise or unmix when it is really melted. In tests r²SCAN-D3 lowered the potential's resting cells by 20 to 75 meV/atom, so the potential's structures are approximate.", "check_against_measurements": "None of these values has been checked against measurements.", "atoms_in_the_cell": {"Ga": 10, "Ge": 6, "Te": 67}, "shows_crystalline_order": false, "formation_energy_ev_per_atom": -0.019, "r2scan_gap_ev": 0.218, "r2scan_gap_without_tail_states_ev": 0.781, "hse06_gap_ev": 0.334, "hse06_gap_without_tail_states_ev": 1.049, "relaxation": {"converged": true, "steps": 18, "energy_change_ev": -3.081, "largest_force_left_ev_per_angstrom": 0.045}, "structure_from_the_learned_potential": {"cubic_cell_side_angstrom": 14.327, "positions_angstrom": {"Ga": [[0.107, 4.414, 3.196], [0.066, 0.488, 10.41], [9.048, 13.751, 5.644], [12.841, 0.566, 2.439], [6.472, 2.067, 12.722], [6.23, 1.41, 2.134], [9.815, 7.366, 6.954], [12.046, 4.208, 0.562], [9.613, 2.61, 7.934], [3.952, 8.932, 1.94]], "Ge": [[0.106, 9.744, 6.621], [0.753, 13.472, 5.106], [3.787, 3.15, 4.636], [3.195, 10.725, 4.781], [4.015, 11.855, 12.638], [1.815, 9.414, 12.996]], "Te": [[7.471, 7.214, 11.681], [12.324, 2.023, 10.977], [2.01, 10.561, 8.266], [6.264, 1.903, 10.108], [1.123, 1.565, 8.209], [13.726, 6.932, 3.524], [6.215, 12.015, 14.083], [12.596, 11.232, 0.83], [7.48, 12.46, 3.987], [2.199, 6.474, 8.725], [10.119, 7.99, 2.365], [4.475, 4.806, 2.692], [11.716, 4.231, 7.274], [3.715, 4.94, 12.49], [3.404, 8.1, 4.36], [13.917, 12.232, 10.159], [6.333, 4.638, 13.388], [1.864, 7.906, 0.757], [12.18, 13.87, 0.121], [1.081, 0.269, 2.778], [3.863, 13.663, 10.726], [9.986, 10.327, 0.888], [10.59, 0.586, 9.303], [12.136, 10.602, 7.577], [7.307, 7.362, 7.761], [4.221, 8.914, 7.843], [6.324, 5.978, 5.586], [14.139, 8.784, 11.398], [11.177, 6.497, 9.016], [6.046, 12.841, 7.953], [14.04, 2.989, 13.647], [11.36, 12.186, 11.278], [14.064, 6.121, 12.155], [1.652, 3.976, 1.114], [1.687, 11.872, 13.87], [5.921, 10.684, 6.187], [0.344, 10.928, 4.26], [2.028, 0.922, 12.09], [7.542, 8.511, 3.525], [12.981, 0.147, 6.306], [8.409, 1.931, 5.742], [8.827, 12.55, 8.003], [4.099, 9.407, 11.734], [4.691, 1.15, 0.051], [12.582, 6.844, 0.633], [4.133, 11.496, 2.378], [8.064, 12.767, 12.136], [6.242, 7.924, 1.178], [0.524, 4.574, 9.862], [11.418, 13.371, 4.305], [8.075, 3.92, 9.612], [10.739, 9.446, 10.827], [4.631, 6.011, 10.111], [2.655, 13.961, 6.881], [5.046, 3.846, 6.814], [8.853, 1.008, 13.179], [10.03, 6.804, 12.785], [4.604, 0.722, 4.075], [12.044, 3.085, 2.975], [8.369, 14.201, 1.967], [7.09, 3.839, 2.601], [0.075, 7.149, 6.315], [1.291, 3.535, 5.326], [10.295, 5.47, 5.196], [9.754, 4.125, 13.646], [10.496, 9.54, 5.645], [7.985, 9.689, 10.393]]}}, "structure_relaxed_by_dft": {"cubic_cell_side_angstrom": 14.327, "positions_angstrom": {"Ga": [[0.101, 4.278, 3.169], [14.32, 0.415, 10.611], [9.147, 13.562, 5.509], [12.606, 0.425, 2.533], [6.596, 2.297, 12.518], [6.338, 1.48, 2.201], [9.921, 7.246, 6.966], [11.977, 4.052, 0.538], [9.767, 2.403, 7.878], [3.857, 9.22, 1.49]], "Ge": [[0.26, 9.621, 6.925], [0.639, 13.659, 5.253], [3.947, 3.258, 4.674], [3.24, 11.242, 4.278], [4.042, 12.043, 12.433], [1.94, 9.218, 12.766]], "Te": [[7.198, 6.77, 11.864], [12.35, 2.104, 10.85], [2.024, 10.384, 8.704], [6.353, 2.169, 9.937], [0.81, 1.386, 8.302], [13.499, 6.755, 3.413], [6.07, 12.618, 14.211], [12.55, 11.062, 0.968], [7.59, 12.287, 3.832], [2.154, 6.362, 8.495], [9.747, 7.869, 3.056], [4.594, 4.925, 2.767], [11.723, 4.051, 7.005], [3.45, 4.746, 11.856], [3.802, 8.649, 4.041], [13.949, 12.104, 10.659], [5.741, 4.655, 13.538], [2.092, 7.655, 0.437], [12.112, 13.669, 0.195], [0.885, 0.243, 2.856], [3.781, 13.917, 10.634], [9.997, 9.988, 1.087], [10.503, 0.38, 9.444], [12.296, 10.253, 7.958], [7.381, 7.641, 7.806], [4.416, 9.276, 7.884], [6.449, 6.177, 5.589], [14.149, 8.508, 11.363], [11.399, 6.109, 8.814], [6.564, 13.08, 8.283], [13.982, 2.804, 13.7], [11.26, 11.96, 11.32], [14.031, 5.946, 12.402], [1.655, 3.794, 1.09], [1.5, 11.841, 13.429], [5.556, 11.336, 6.378], [0.495, 11.044, 4.664], [1.96, 0.898, 12.27], [7.018, 8.575, 3.274], [12.847, 0.128, 6.506], [8.499, 1.704, 5.747], [9.176, 12.302, 7.879], [4.427, 9.556, 11.798], [4.968, 1.073, 14.232], [12.476, 6.669, 0.666], [3.186, 11.807, 1.569], [7.93, 13.159, 12.207], [6.297, 8.856, 0.554], [0.582, 4.651, 9.875], [11.545, 13.074, 4.363], [8.405, 3.987, 9.502], [10.726, 9.126, 11.687], [4.754, 6.301, 10.015], [2.553, 14.042, 6.997], [5.278, 3.958, 6.824], [8.938, 1.34, 13.205], [9.586, 6.78, 13.635], [4.61, 0.821, 4.02], [11.963, 3.017, 2.972], [8.375, 14.189, 1.937], [7.149, 3.952, 2.394], [0.669, 7.168, 6.087], [1.457, 3.713, 5.353], [9.325, 5.281, 5.313], [10.215, 4.13, 12.92], [10.92, 9.318, 5.701], [8.188, 9.274, 10.597]]}}, "run_times": ["a learned potential's quench at 0.5 K/ps in LAMMPS, 4 melts to a run, 4 runs (400 atoms): 5,842 to 6,575 s each on 4 vCPUs (AMD EPYC).", "a learned potential's quench of 6 small cells in LAMMPS (82 atoms): 276 s on 4 vCPUs (AMD EPYC).", "r²SCAN-D3 relaxation, 6 runs (80 to 83 atoms): 205 to 548 s each on 16 vCPUs (AMD EPYC, Intel Xeon).", "r²SCAN-D3 single point, 6 runs (80 to 83 atoms): 10 to 19 s each on 16 vCPUs (AMD EPYC, Intel Xeon).", "HSE06 single point, 6 runs (80 to 83 atoms): 30 to 163 s each on 16 vCPUs (AMD EPYC, Intel Xeon)."]}